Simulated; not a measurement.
{"formula": "ScCmSe3", "space_group": "Cmcm", "property": "magnetic ground state among collinear orders", "method": {"name": "r²SCAN", "program": "dft", "known_error": "On compounds of Ce, Yb and the actinides in our tests, it told rightly whether a magnet has a net moment or is an antiferromagnet in 29 of 41, and gave moments to 30 of 43 that have no magnetic order."}, "notes": ["The moments are spins alone, and a site's is that within a sphere whose radius is about 0.4 of its atom's shortest bond.", "The values with spin–orbit coupling rest on a further run, with no atom moved and the spins started along c. All the others leave it out.", "Nearly all the compounds of Cm from which the hull is built are copies of like elements' compounds, so a missing competing phase is likelier than usual."], "caution": "Some of these results are doubtful; see the notes after them.", "values": {"magnetic_order": "antiferromagnetic", "kind_of_order_is_decided_in_this_method": false, "net_moment_μB_per_formula_unit": 0.0, "site_moments_μB": {"Cm": [6.76, -6.76]}, "with_spin_orbit": {"sizes_of_spin_moments_μB": {"Cm": 6.6}}, "without_it_on_the_same_k_points": {"sizes_of_spin_moments_μB": {"Cm": 6.76}}, "list_of_orders": [{"order": "the ground state's order (spins opposed in none of the Cm–Cm pairs at 3.93 Å, none at 5.24 Å and all at 6.66 Å)", "energy_meV_per_magnetic_atom": -0.4}, {"order": "parallel spins", "energy_meV_per_magnetic_atom": 0}, {"order": "spins opposed in all of the Cm–Cm pairs at 3.93 Å, half at 5.24 Å and half at 6.66 Å", "energy_meV_per_magnetic_atom": 0.5}, {"order": "spins opposed in none of the Cm–Cm pairs at 3.93 Å, half at 5.24 Å and none at 6.66 Å", "energy_meV_per_magnetic_atom": 0.7}]}, "structure": {"cell": {"a": 3.929, "b": 12.731, "c": 9.706}, "sites": [["Sc", "4a", 0, 0, 0], ["Cm", "4c", 0, 0.2525, 0.25], ["Se", "4c", 0, 0.9184, 0.25], ["Se", "8f", 0, 0.3587, 0.5598]], "relaxed_in": "r²SCAN", "starting_structure": "a guess, made by putting other elements into another crystal's structure, with its cell estimated from like compounds, by learned potentials and a fit to DFT's volumes"}, "ground_state": {"method": "r²SCAN", "program": "dft", "energy_above_hull_meV_per_atom": 0}, "notes_on_the_results": {"notes": ["By their coarse meshes of k-points, the list's energies can be several meV off.", "The magnetic order is undecided, since the lowest states are too close to rank with confidence. One of them has a net moment of 7.0 μB per formula unit, and the values are for another. Spins are parallel out to 5.24 Å, and opposed in all of the Cm–Cm pairs at 6.66 Å and in none at 7.63 Å. The spins form alternating (010) layers, 6.4 Å apart.", "This is the lowest state found from seven collinear starts. The list's distances and energies, per Cm, are from rougher runs with fewer k-points, on the structure relaxed from parallel spins. With the full k-points, and relaxed only where that promised a gain, this state lies 0.4 meV per Cm below parallel spins. Relaxing this order promised next to no gain, so its structure is the one to which the parallel start relaxed. The gap depends on the order: in r²SCAN and on the same k-points, another state, with a net moment of 7.0 μB per formula unit, has a gap that is 0.09 eV narrower. The list leaves out further states, from +0.9 up.", "The ground state's band edges weren't searched for again with spin–orbit coupling, so its gap with that may be too wide.", "At its size, the gap in r²SCAN is typically 20 to 40% too narrow, by our tests, and can be under half the real one."]}}